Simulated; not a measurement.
{"reaction": "Ru(C6H6) + HI → RuH(C6H6)I", "what": "Oxidative addition in the gas: the metal inserts into the I–H bond of HI.", "abbreviations": {"C6H6": "benzene, C6H6"}, "about": "One reaction of two uncharged molecules in the gas. The first is a precursor for atomic layer or chemical vapour deposition, a fragment of one or the product of its earlier exchanges, and the other a co-reactant, etchant, by-product or radical that it may meet. Such reactions run where doses overlap, and are only analogues of those on a surface. The reaction was listed by rule, so the same pair may react faster in another way, and its molecules may never have been made. Each is taken as a monomer, though some, such as BH3 and many of Al's, dimerise. Formulas show which atoms are joined, and no multiple bonds.", "method": {"program": "PySCF 2.15.1, in Gaussian basis sets with density fitting. Elements beyond Kr have scalar-relativistic core potentials, and lighter ones no relativity.", "search": "The learned potential OrbMol-v2 searched each molecule's shapes, conformers and spins. It sought the path from random guesses with the bonds half made, and by drawing the free molecules together, and followed each saddle down on both sides. Isomers of one complex are taken to interconvert freely.", "structures": "The lowest few forms of each molecule and the lowest path's saddles were relaxed in ωB97X-D3(BJ), in def2-TZVP with def2-SVP on C and H. So were that path's intermediates, and the reactants' complex and the deepest one where the potential binds them by over 34 kJ/mol, in one whole spin. That functional also gave the harmonic vibrations (by finite differences), the dipoles, the Mayer bond orders and the Hirshfeld charges, whose free atoms are spherical, spin-restricted Hartree–Fock ones. A structure that is marked as repeated is ωB97X-V's instead, as are its vibrations.", "energies": "Single points on those structures in def2-TZVPD, with no counterpoise correction. ωB97M-V is the main method, and each molecule has the spin that is lowest in it. Open shells are unrestricted, and so is a singlet saddle, pair's complex or molecule with a partly filled d shell, where ωB97X-D3(BJ) finds that lower. Those states were tested for stability only in that functional, from which the others start. The d⁰ molecules of Cr, Ru and Os were tested too, unless a doubt says otherwise, but are taken as open shells only where all four functionals prefer that by 8 kJ/mol or more, since exact exchange favours it. Other singlet molecules are restricted and untested. r²SCAN has no exact exchange, and usually puts barriers too low. Spin–orbit coupling is left out, but for the levels of free O, OH and halogen atoms, which are from separate first-order PBE0 runs in our DFT code.", "CCSD(T)": "On restricted Hartree–Fock orbitals with a frozen core, in def2-TZVPP, plus MP2's change on going to def2-QZVPP. It isn't extrapolated to a complete basis. Transition metals' outer s and p shells, and the d shells of Ga to Br and In to I, are correlated in these valence bases with no counterpoise correction, which overbinds their saddles and complexes (by up to 26 kJ/mol, or 39%, in a few tests in MP2).", "thermal_terms": "Ideal gases at 1 bar, of rigid rotors with unscaled harmonic vibrations, each in one conformer. The entropy of modes under about 100 cm⁻¹ is damped by Grimme's formula. All the methods share these terms.", "rates": "Transition-state theory from the free reactants over each saddle, with Eckart's tunnelling. That is in series with their meeting, as hard spheres 5 Å across, and with the products' parting, by detailed balance with such a meeting (or for a single product, with its falling apart at kT/h). They're forward rates, in the limit of high pressure, with any complex in a steady state. An error of 10 kJ/mol changes one eightfold at 300 °C. The shared entropies' error can be tenfold too, and isn't in the spread."}, "known_errors": ["Against measurements on small molecules, ωB97M-V missed three of our five marks. Its reaction enthalpies are off by 7 kJ/mol on average (8%) in 27 cases with no transition metal, which passed, and by 20 (24%) in 14 with one, which missed. Its 16 rates of abstraction are off threefold on average, which passed. Its 12 other rates are off twentyfold, and their changes between like cases by 106%, which missed. The worst are its only two of transition metals: Ti(NMe2)4 with NH3 is ten million times too slow, for no known reason, and Fe(CO)4 with H2, which changes spin, 20,000 times too fast. Its 20 activation energies are off by 7 kJ/mol (42%), which missed. In that order CCSD(T), which lacks that Ti case, is off by 6%, 16%, elevenfold, eightfold and 21%. Four more cases have no calculated rate. Nearly all the rates are of silanes and germanes, and none is of Mo, W, Ru, Rh or Ir, nor of an exchange between centres, a silylation, an addition to an oxo or a transfer of O.", "In 47 random cases with a rate, most of them small, a separate search from other random starts gave one over ten times higher in 1 (2%), by 300,000 times, and over ten times lower in 2.", "DFT refines only the potential's lowest saddle for a stage, unless that fails. "], "molecules": {"Ru(C6H6)": {"repeated": "So it was repeated in ωB97X-V, which gave any structure and vibrations here. ", "spin": "triplet", "other_spins_over_it_kJ_mol": {"singlet, as one determinant that mixes spins (⟨S²⟩ is 1.01 in ωB97M-V), so the pure spin's gap can be twice this": {"ωB97M-V": 33.9, "PW6B95-D3(BJ)": 31.0, "PBE0-D3(BJ)": 33.7, "r²SCAN-D4": 37.4}}, "charges_e": ["Ru +0.20"], "dipole_D": 0.64, "symmetry_number": 6}, "HI": {"spin": "singlet", "reacting_bonds": ["I–H 1.61 Å, order 0.99"], "charges_e": ["I -0.06"], "dipole_D": 0.51, "symmetry_number": 1}, "RuH(C6H6)I": {"spin": "singlet", "reacting_bonds": ["Ru–I 2.56 Å, order 1.02", "Ru–H 1.60 Å, order 0.91"], "charges_e": ["Ru +0.27"], "dipole_D": 6.43, "symmetry_number": 1}}, "the_parted_bond_in_the_product": "I–H 2.91 Å, order 0.03", "reaction_enthalpy_at_298_K_kJ_mol": {"ωB97M-V": -248.9, "PW6B95-D3(BJ)": -253.9, "PBE0-D3(BJ)": -257.9, "r²SCAN-D4": -283.7, "CCSD(T)": -280.2, "range": "34.8 kJ/mol, 13% of their mean size", "signs": "agree"}, "of_which_zero_point_kJ_mol": 13.9, "reaction_entropy_at_298_K_J_mol_K": -136.1, "ωB97M-V_reaction_free_energy_at_1_bar_kJ_mol": {"100 °C": -197.6, "200 °C": -183.1, "300 °C": -168.6, "400 °C": -154.1}, "paths": [{"whole_spin": "singlet", "tries": 80, "path": "The lowest found. A lower one may exist.", "stages": [{"no_barrier": "On the potential the free reactants can fall together into the product with no barrier. ωB97X-D3(BJ) single points at 19 places on that approach, from +39 to -284 kJ/mol over those molecules in their lowest spins, show none over 4 kJ/mol, though one between two of them wouldn't show, and that functional and basis tend to bind more than ωB97M-V does."}]}, {"whole_spin": "triplet", "tries": 176, "path": "The lowest found. A lower one may exist.", "stages": [{"saddle_between": "the reactants' complex and the product, by descents on the potential, whose saddle is like this one", "imaginary_mode_cm-1": "563i", "enthalpy_over_the_free_reactants_at_298_K_kJ_mol": {"ωB97M-V": -61.2, "PW6B95-D3(BJ)": -62.8, "PBE0-D3(BJ)": -68.7, "r²SCAN-D4": -79.8, "range": "18.6 kJ/mol, 27% of their mean size", "signs": "agree"}, "of_which_zero_point_kJ_mol": 1.4, "entropy_at_298_K_J_mol_K": -91.9, "parting": ["I–H 1.63 Å, order 0.90"], "forming": ["Ru–I 2.67 Å, order 0.51", "Ru–H 2.60 Å, order 0.08"], "charge_on_the_first_reactants_atoms_e": -0.12, "spin_on_them": 1.81, "structure_Å": "Ru 0.00 0.00 0.00; C -1.36 0.67 -1.66; H -2.41 0.94 -1.62; C -0.99 -0.69 -1.89; H -1.76 -1.45 -2.03; C 0.39 -1.06 -1.90; H 0.67 -2.10 -2.07; C 1.39 -0.07 -1.69; H 2.44 -0.35 -1.69; C 1.02 1.29 -1.46; H 1.79 2.05 -1.29; C -0.36 1.66 -1.45; H -0.65 2.69 -1.26; I -0.95 -0.41 2.46; H 0.66 -0.68 2.42"}], "lowest_complexes_found": [{"what": "the reactants' complex", "enthalpy_over_the_free_reactants_at_298_K_kJ_mol": {"ωB97M-V": -70.6, "PW6B95-D3(BJ)": -73.0, "PBE0-D3(BJ)": -80.3, "r²SCAN-D4": -90.6, "range": "20.0 kJ/mol, 25% of their mean size", "signs": "agree"}, "entropy_at_298_K_J_mol_K": -103.0, "parting": ["I–H 1.62 Å, order 0.93"], "forming": ["Ru–I 2.62 Å, order 0.58", "Ru–H 3.51 Å, order 0.03"], "charge_on_the_first_reactants_atoms_e": -0.11, "spin_on_them": 1.88}]}], "rates": {"whole_spin": "singlet", "no_saddle": "The methods enter only by the reaction's free energy, so their agreement says nothing of the rate's error.", "°C": [100, 200, 300, 400], "log10_rate_constant_cm3_per_molecule_and_s": {"hard spheres": [-9.6, -9.5, -9.5, -9.5]}, "ωB97M-V_log10_chance_per_collision": [0.0, 0.0, 0.0, 0.0], "ωB97M-V_limited_at_300_°C_by": "the reactants' meeting, so this is only a ceiling, and the need to line up can make the real rate far lower"}, "doubts": ["A single product has to lose its energy in collisions, so at a reactor's low pressure the rate can be far lower, or the product may fall apart in another way.", "Some of these results are doubtful; see the notes after them."], "notes_on_the_results": {"doubts": ["The rate is the singlet path's, which the reactants in their lowest spins can reach only by a change of spin. That crossing wasn't calculated, and can make it far slower."]}, "run_times": ["search over shapes, conformers and spins, with the learned potential OrbMol-v2, 3 runs (2 to 15 atoms): 7 to 85 s each on 4 vCPUs (AMD EPYC, Intel Xeon).", "ωB97X-D3(BJ) relaxations and vibrations, and single points in four functionals, in PySCF, 2 runs (13 to 15 atoms): 920 to 1,203 s each on 8 vCPUs (AMD EPYC).", "ωB97X-D3(BJ) relaxations and vibrations, and single points in four functionals, in PySCF (2 atoms): 11 s on 4 vCPUs (AMD EPYC).", "search for a reaction's path, with the learned potential OrbMol-v2, 3 runs (15 atoms): 162 to 290 s each on 16 vCPUs (AMD EPYC, Intel Xeon).", "ωB97X-D3(BJ) single points along a path, in PySCF (15 atoms): 1,073 s on 8 vCPUs (AMD EPYC).", "ωB97X-D3(BJ) saddle search and vibrations, and single points in four functionals, in PySCF (15 atoms): 1,335 s on 8 vCPUs (AMD EPYC).", "ωB97X-D3(BJ) relaxation of a complex, its vibrations, and single points in four functionals, in PySCF (15 atoms): 1,996 s on 8 vCPUs (AMD EPYC).", "ωB97X-V relaxations and vibrations, and single points in four functionals, in PySCF (13 atoms): 893 s on 16 vCPUs (AMD EPYC).", "CCSD(T) in a triple-zeta basis, and MP2 in that and a quadruple-zeta one, in PySCF, 2 runs (13 to 15 atoms): 4,577 to 8,299 s each on 32 vCPUs (AMD EPYC, Intel Xeon).", "CCSD(T) in a triple-zeta basis, and MP2 in that and a quadruple-zeta one, in PySCF (2 atoms): 5 s on 4 vCPUs (AMD EPYC)."]}